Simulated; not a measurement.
{"reaction": "Rh(cod)Cp + HI → Rh(cod)I + CpH", "what": "Protolysis in the gas: the I of HI takes the place of Cp on Rh, and that leaves with its H.", "abbreviations": {"cod": "1,5-cyclooctadiene, C8H12", "CpH": "cyclopentadiene, C5H6", "Cp": "cyclopentadienyl, C5H5"}, "about": "One reaction of two uncharged molecules in the gas. The first is a precursor for atomic layer or chemical vapour deposition, a fragment of one or the product of its earlier exchanges, and the other a co-reactant, etchant, by-product or radical that it may meet. Such reactions run where doses overlap, and are only analogues of those on a surface. The reaction was listed by rule, so the same pair may react faster in another way, and its molecules may never have been made. Each is taken as a monomer, though some, such as BH3 and many of Al's, dimerise. Formulas show which atoms are joined, and no multiple bonds.", "method": {"program": "PySCF 2.15.1, in Gaussian basis sets with density fitting. Elements beyond Kr have scalar-relativistic core potentials, and lighter ones no relativity.", "search": "The learned potential OrbMol-v2 searched each molecule's shapes, conformers and spins. It sought the path from random guesses with the bonds half made, and by drawing the free molecules together, and followed each saddle down on both sides. Isomers of one complex are taken to interconvert freely.", "structures": "The lowest few forms of each molecule and the lowest path's saddles were relaxed in ωB97X-D3(BJ), in def2-TZVP with def2-SVP on C and H. So were that path's intermediates, and the reactants' complex and the deepest one where the potential binds them by over 34 kJ/mol, in one whole spin. That functional also gave the harmonic vibrations (by finite differences), the dipoles, the Mayer bond orders and the Hirshfeld charges, whose free atoms are spherical, spin-restricted Hartree–Fock ones.", "energies": "Single points on those structures in def2-TZVPD, with no counterpoise correction. ωB97M-V is the main method, and each molecule has the spin that is lowest in it. Open shells are unrestricted, and so is a singlet saddle, pair's complex or molecule with a partly filled d shell, where ωB97X-D3(BJ) finds that lower. Those states were tested for stability only in that functional, from which the others start. The d⁰ molecules of Cr, Ru and Os were tested too, unless a doubt says otherwise, but are taken as open shells only where all four functionals prefer that by 8 kJ/mol or more, since exact exchange favours it. Other singlet molecules are restricted and untested. r²SCAN has no exact exchange, and usually puts barriers too low. Spin–orbit coupling is left out, but for the levels of free O, OH and halogen atoms, which are from separate first-order PBE0 runs in our DFT code.", "thermal_terms": "Ideal gases at 1 bar, of rigid rotors with unscaled harmonic vibrations, each in one conformer. The entropy of modes under about 100 cm⁻¹ is damped by Grimme's formula. All the methods share these terms.", "rates": "Transition-state theory from the free reactants over each saddle, with Eckart's tunnelling. That is in series with their meeting, as hard spheres 5 Å across, and with the products' parting, by detailed balance with such a meeting (or for a single product, with its falling apart at kT/h). They're forward rates, in the limit of high pressure, with any complex in a steady state. An error of 10 kJ/mol changes one eightfold at 300 °C. The shared entropies' error can be tenfold too, and isn't in the spread."}, "known_errors": ["Against measurements on small molecules, ωB97M-V missed three of our five marks. Its reaction enthalpies are off by 7 kJ/mol on average (8%) in 27 cases with no transition metal, which passed, and by 20 (24%) in 14 with one, which missed. Its 16 rates of abstraction are off threefold on average, which passed. Its 12 other rates are off twentyfold, and their changes between like cases by 106%, which missed. The worst are its only two of transition metals: Ti(NMe2)4 with NH3 is ten million times too slow, for no known reason, and Fe(CO)4 with H2, which changes spin, 20,000 times too fast. Its 20 activation energies are off by 7 kJ/mol (42%), which missed. In that order CCSD(T), which lacks that Ti case, is off by 6%, 16%, elevenfold, eightfold and 21%. Four more cases have no calculated rate. Nearly all the rates are of silanes and germanes, and none is of Mo, W, Ru, Rh or Ir, nor of an exchange between centres, a silylation, an addition to an oxo or a transfer of O.", "In 47 random cases with a rate, most of them small, a separate search from other random starts gave one over ten times higher in 1 (2%), by 300,000 times, and over ten times lower in 2.", "DFT refines only the potential's lowest saddle for a stage, unless that fails. "], "molecules": {"Rh(cod)Cp": {"spin": "singlet", "reacting_bonds": ["Rh–C 2.22 Å, order 0.43; summed over that group's 5 donor atoms, 1.81"], "charges_e": ["Rh +0.35"], "dipole_D": 0.19, "symmetry_number": 1}, "HI": {"spin": "singlet", "reacting_bonds": ["H–I 1.61 Å, order 0.99"], "dipole_D": 0.51, "symmetry_number": 1}, "Rh(cod)I": {"spin": "singlet", "reacting_bonds": ["Rh–I 2.56 Å, order 0.90"], "charges_e": ["Rh +0.31"], "dipole_D": 6.06, "symmetry_number": 1}, "CpH": {"spin": "singlet", "reacting_bonds": ["H–C 1.11 Å, order 0.92"], "dipole_D": 0.49, "symmetry_number": 2}}, "reaction_enthalpy_at_298_K_kJ_mol": {"ωB97M-V": 56.3, "PW6B95-D3(BJ)": 48.0, "PBE0-D3(BJ)": 46.1, "r²SCAN-D4": 50.5, "range": "10.2 kJ/mol, 20% of their mean size", "signs": "agree"}, "of_which_zero_point_kJ_mol": 9.9, "reaction_entropy_at_298_K_J_mol_K": 39.5, "ωB97M-V_reaction_free_energy_at_1_bar_kJ_mol": {"100 °C": 41.6, "200 °C": 37.9, "300 °C": 34.4, "400 °C": 31.1}, "paths": [{"whole_spin": "singlet", "tries": 224, "path": "The lowest found. A lower one may exist.", "stages": [{"saddle_between": "the reactants' complex and the products' complex, by descents on the potential, whose saddle is like this one", "imaginary_mode_cm-1": "963i", "enthalpy_over_the_free_reactants_at_298_K_kJ_mol": {"ωB97M-V": 53.2, "PW6B95-D3(BJ)": 42.3, "PBE0-D3(BJ)": 30.1, "r²SCAN-D4": 24.8, "range": "28.4 kJ/mol, 76% of their mean size", "signs": "agree"}, "of_which_zero_point_kJ_mol": 0.7, "entropy_at_298_K_J_mol_K": -154.0, "parting": ["Rh–C 2.21 Å, order 0.45; summed over that group's 5 donor atoms, 1.93", "H–I 2.10 Å, order 0.44"], "forming": ["Rh–I 3.94 Å, order 0.08", "H–C 1.37 Å, order 0.43"], "charge_on_the_first_reactants_atoms_e": 0.42, "structure_Å": "Rh 0.00 0.00 0.00; C 0.05 -0.38 -2.08; H 1.07 -0.72 -2.32; C -0.13 1.00 -1.87; H 0.76 1.64 -1.95; C -1.46 1.71 -2.09; H -2.04 1.17 -2.85; H -1.28 2.71 -2.51; C -2.26 1.83 -0.78; H -3.34 1.94 -0.99; H -1.95 2.75 -0.26; C -2.02 0.67 0.15; H -2.20 0.88 1.21; C -2.00 -0.69 -0.22; H -2.12 -1.43 0.58; C -2.31 -1.20 -1.62; H -3.05 -0.53 -2.10; H -2.78 -2.18 -1.53; C -1.04 -1.34 -2.48; H -1.28 -1.22 -3.56; H -0.65 -2.36 -2.35; C 1.79 1.07 0.91; H 2.19 2.00 0.51; C 0.78 0.96 1.92; H 0.28 1.79 2.41; C 0.51 -0.41 2.12; H -0.22 -0.82 2.82; C 1.40 -1.23 1.29; H 1.86 -2.16 1.64; C 2.14 -0.24 0.49; H 2.90 -0.48 -0.25; I -0.21 -3.93 0.16; H 0.59 -2.03 0.52"}], "lowest_complexes_found": [{"what": "the products' complex", "enthalpy_over_the_free_reactants_at_298_K_kJ_mol": {"ωB97M-V": -35.0, "PW6B95-D3(BJ)": -36.4, "PBE0-D3(BJ)": -39.8, "r²SCAN-D4": -35.3, "range": "4.8 kJ/mol, 13% of their mean size", "signs": "agree"}, "entropy_at_298_K_J_mol_K": -162.1, "parting": ["Rh–C 2.15 Å, order 0.51; summed over that group's 5 donor atoms, 2.38", "H–I 2.74 Å, order 0.00"], "forming": ["Rh–I 2.72 Å, order 0.80", "H–C 1.09 Å, order 0.95"], "charge_on_the_first_reactants_atoms_e": 0.3}]}], "rates": {"°C": [100, 200, 300, 400], "log10_rate_constant_cm3_per_molecule_and_s": {"ωB97M-V": [-22.0, -20.3, -19.1, -18.3], "PW6B95-D3(BJ)": [-20.4, -19.1, -18.2, -17.5], "PBE0-D3(BJ)": [-18.7, -17.7, -17.0, -16.5], "r²SCAN-D4": [-18.0, -17.1, -16.5, -16.1], "range": [4.0, 3.2, 2.6, 2.2]}, "ωB97M-V_log10_chance_per_collision": [-12.3, -10.7, -9.6, -8.8], "ωB97M-V_limited_at_300_°C_by": "a saddle", "ωB97M-V_tunnelling_factor_at_the_highest_saddle": [1.0, 1.0, 1.0, 1.0]}, "run_times": ["search over shapes, conformers and spins, with the learned potential OrbMol-v2 (31 atoms): 213 s on 16 vCPUs (AMD EPYC).", "ωB97X-D3(BJ) relaxations and vibrations, and single points in four functionals, in PySCF (31 atoms): 2,997 s on 16 vCPUs (AMD EPYC).", "search over shapes, conformers and spins, with the learned potential OrbMol-v2, 3 runs (2 to 22 atoms): 7 to 55 s each on 4 vCPUs (AMD EPYC, Intel Xeon).", "ωB97X-D3(BJ) relaxations and vibrations, and single points in four functionals, in PySCF, 2 runs (2 to 11 atoms): 11 to 154 s each on 4 vCPUs (AMD EPYC).", "ωB97X-D3(BJ) relaxations and vibrations, and single points in four functionals, in PySCF (22 atoms): 3,278 s on 8 vCPUs (AMD EPYC).", "search for a reaction's path, with the learned potential OrbMol-v2, 2 runs (33 atoms): 1,652 to 3,058 s each on 16 vCPUs (AMD EPYC, Intel Xeon).", "ωB97X-D3(BJ) saddle search and vibrations, and single points in four functionals, in PySCF (33 atoms): 5,138 s on 16 vCPUs (Intel Xeon).", "ωB97X-D3(BJ) relaxation of a complex, its vibrations, and single points in four functionals, in PySCF (33 atoms): 6,744 s on 16 vCPUs (AMD EPYC)."]}